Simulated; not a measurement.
{"formula": "Ba2AuF6", "space_group": "Cmce", "property": "effective masses", "method": {"name": "r²SCAN without spin–orbit coupling or phonons, as the bare bands' conductivity masses, averaged over each edge's carriers at 300 K", "program": "The DFT code and BoltzTraP2 26.3.1"}, "notes": ["A carrier's mass is the harmonic mean over directions.", "The distance to the next band is the least at one k-point, among the states within 0.1 eV of the edge.", "A density-of-states mass is that of one band with both spins which would hold as many carriers.", "Spin–orbit coupling on its heavy atoms can change the masses markedly.", "Spin–orbit coupling splits a degenerate valence top, and can make the holes' density-of-states mass lighter.", "The moments are held in their order, which a real crystal may have lost at 300 K. Another order, even of nearly the same energy, can halve or double a heavy mass.", "Values are capped at 50 mₑ. A heavier mass is only rough, and the interpolation's noise can make it far too light.", "Coordinates of k are in the reciprocal axes of the conventional cell.", "The remaining notes are on the crystal's structure and ground state.", "r²SCAN can choose the wrong magnetic order, or give one to a crystal that really has none."], "caution": "Some of these results are doubtful; see the notes after them.", "values": {"electron_mass_mₑ": 3.6, "electron_masses_by_direction_mₑ": {"along b": 2.0, "along a": 4.3, "along c": 9.2}, "electron_density_of_states_mass_mₑ": 3.3, "effective_density_of_conduction_states_at_300_K_per_cm3": 1.5e+20, "conduction_bottom_at": "near k = (1, 0, 0.33)", "distance_to_the_next_conduction_band_of_its_spin_eV": 0.0, "distance_to_the_conduction_bottom_of_the_other_spin_eV": 1.68, "hole_mass_mₑ": 6.5, "hole_masses_by_direction_mₑ": {"along b": 2.8, "along c": 11, "along a": "over 50"}, "hole_density_of_states_mass_mₑ": 9.6, "effective_density_of_valence_states_at_300_K_per_cm3": 7.5e+20, "valence_top_at": "zone-boundary point k = (0.5, 0.5, 0.5)", "distance_to_the_next_valence_band_of_its_spin_eV": 0.0, "distance_to_the_valence_top_of_the_other_spin_eV": 1.43}, "structure": {"cell": {"a": 15.114, "b": 6.602, "c": 6.112}, "sites": [["Ba", "8d", 0.3403, 0, 0], ["Au", "4a", 0, 0, 0], ["F", "8d", 0.137, 0, 0], ["F", "8e", 0.25, 0.2484, 0.25], ["F", "8f", 0, 0.1891, 0.5869]], "relaxed_in": "r²SCAN", "starting_structure": "a guess, made by putting other elements into another crystal's structure, and relaxing or resizing it with learned potentials"}, "ground_state": {"method": "r²SCAN", "program": "dft", "energy_above_hull_meV_per_atom": 79, "magnetic_order": "ferromagnetic", "kind_of_order_is_decided_in_this_method": false}, "notes_on_the_results": {"notes": ["Holes, whose edge lies at the zone-boundary point k = (0.5, 0.5, 0.5): 2.83 mₑ along b, 11.3 along c and 50 along a, with a harmonic mean of 6.49. Their density-of-states mass, that of one band with both spins which would hold as many carriers as all their valleys do, is 9.61 mₑ. Two bands of one spin meet at the edge, to within 5 meV. The other spin's edge lies about 1.43 eV lower.", "The gap of these bands, 1.19 eV, is well under HSE06's, 2.68, so their edges may be other states than the real ones, or have other shapes.", "The remaining notes are on the crystal's structure and ground state.", "The magnetic order is undecided, since the lowest states are too close to rank with confidence.", "Without a U, the gap in r²SCAN of a compound with moments on an open d shell can be several times too narrow."], "on_the_method": {"known_error": "We have no test on magnets or on bands as narrow as its electrons' and holes', whose masses depend strongly on the functional, and whose real carriers often hop as small polarons."}}, "run_times": {"this_property": ["r²SCAN single point with band energies, 6 runs (18 atoms, 120 k-points, spin-polarised): from 9 s (bands at 36 k-points) to 45 s (bands at 320 k-points) on 16 vCPUs (AMD EPYC), summing to 2.9 min.", "BoltzTraP2, band interpolation and Boltzmann transport (18 atoms, 4 bands, 469 irreducible k-points): 4 s on 4 vCPUs (AMD EPYC).", "Together these used 46 vCPU-minutes."]}}